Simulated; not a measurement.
{"formula": "Eu7H12Br2", "space_group": "P-6", "property": "effective masses", "method": {"name": "r²SCAN without spin–orbit coupling or phonons, as the bare bands' conductivity masses, averaged over each edge's carriers at 300 K", "program": "The DFT code and BoltzTraP2 26.3.1", "known_error": "We have no test on magnets or on bands as narrow as its holes', whose masses depend strongly on the functional, and whose real carriers often hop as small polarons."}, "notes": ["A carrier's mass is the harmonic mean over directions.", "The distance to the next band is the least at one k-point, among the states within 0.1 eV of the edge.", "A density-of-states mass is that of one band with both spins which would hold as many carriers.", "Spin–orbit coupling on its heavy atoms can change the masses markedly.", "Spin–orbit coupling splits a degenerate valence top, and can make the holes' density-of-states mass lighter.", "The moments are held in their order, which a real crystal may have lost at 300 K. Another order, even of nearly the same energy, can halve or double a heavy mass.", "Values are capped at 50 mₑ. A heavier mass is only rough, and the interpolation's noise can make it far too light.", "r²SCAN puts europium's filled 4f states too high, so the holes here may be theirs where a real crystal's aren't.", "Coordinates of k are in the reciprocal axes of the conventional cell.", "The remaining notes are on the crystal's structure and ground state.", "r²SCAN can make the volume of a compound of divalent Eu 5% too small.", "r²SCAN puts europium's filled 4f states too high, so the real gap may be much wider than r²SCAN's.", "r²SCAN can choose the wrong magnetic order, or give one to a crystal that really has none."], "caution": "Some of these results are doubtful; see the notes after them.", "structure": {"cell": {"a": 9.763, "c": 3.895}, "sites": [["Eu", "1a", 0, 0, 0], ["Eu", "3j", 0.4045, 0.1011, 0], ["Eu", "3k", 0.108, 0.7153, 0.5], ["H", "3j", 0.1234, 0.2749, 0], ["H", "3j", 0.4261, 0.3661, 0], ["H", "3k", 0.0511, 0.4377, 0.5], ["H", "3k", 0.2134, 0.1078, 0.5], ["Br", "1c", "1/3", "2/3", 0], ["Br", "1f", "2/3", "1/3", 0.5]], "relaxed_in": "r²SCAN", "starting_structure": "a guess, made by putting other elements into another crystal's structure, and relaxing or resizing it with learned potentials"}, "values": {"electron_mass_mₑ": 2.1, "electron_masses_by_direction_mₑ": {"in the ab plane": 4.3, "along c": 1.0}, "electron_density_of_states_mass_mₑ": 4.3, "effective_density_of_conduction_states_at_300_K_per_cm3": 2.2e+20, "conduction_bottom_at": "near k = (0.16, 0.16, 0)", "distance_to_the_next_conduction_band_of_its_spin_eV": 0.02, "distance_to_the_conduction_bottom_of_the_other_spin_eV": 0.62, "hole_mass_mₑ": "over 50", "hole_masses_by_direction_mₑ": {"in the ab plane": "over 50", "along c": "over 50"}, "hole_density_of_states_mass_mₑ": 45, "effective_density_of_valence_states_at_300_K_per_cm3": 7.5e+21, "valence_top_at": "Γ", "distance_to_the_next_valence_band_of_its_spin_eV": 0.0, "distance_to_the_valence_top_of_the_other_spin_eV": "over 3"}, "ground_state": {"method": "r²SCAN", "program": "dft", "energy_above_hull_meV_per_atom": 1, "magnetic_order": "ferromagnetic"}, "notes_on_the_results": {"notes": ["The valence band comes within 0.02 eV of its top at a point near k = (0.16, 0.16, 0) too.", "Holes, whose edge lies at Γ: 360 mₑ in the ab plane and 63 along c, with a harmonic mean of 140. Their band comes within 0.02 eV of that edge at a point near k = (0.16, 0.16, 0), where the gap counts as direct. Their density-of-states mass, that of one band with both spins which would hold as many carriers as all their valleys do, is 44.9 mₑ. Two bands of one spin meet at the edge, to within 5 meV. The other spin's edge lies about 3.02 eV lower.", "The gap of these bands, 0.77 eV, is well under HSE06's, 2.39, so their edges may be other states than the real ones, or have other shapes."]}, "run_times": {"this_property": ["r²SCAN single point with band energies, 6 runs (21 atoms, 160 k-points, spin-polarised): from 13 s (bands at 1 k-point) to 88 s (bands at 222 k-points) on 16 vCPUs, summing to 5.2 min.", "BoltzTraP2, band interpolation and Boltzmann transport (21 atoms, 53 bands, 482 irreducible k-points): 17 s on 4 vCPUs (AMD EPYC).", "Together these used 84 vCPU-minutes."]}}